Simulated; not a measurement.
{"series": "Wet etching by F⁻, with 3 further water molecules: Si–H, with H or CH₃ on the centre", "what_changes": "the number of CH₃ groups on the centre", "about": "These values are gathered from the members' own records, and the series may have further members that aren't given here. A pair of members is compared in the methods that have both. The methods disagree on it if two put it in opposite orders, each by more than any stated margin, and it's otherwise too close to tell if one is within that margin. Signs are counted likewise. A percentage is null where the mean size is within the margin. Agreement between methods doesn't show that they're right.", "quantities": [{"quantity": "the free-energy barrier at 25 °C, in kJ/mol, as the largest rise from the separate reactants, their complex or an intermediate", "methods_and_checks": ["Each cluster is a free molecule, whose name gives the bond that breaks after a dash, or as atoms 1 and 2 of its SMILES, and one step's rate isn't a film's etch rate. The functionals' values are def2-TZVPD single points by PySCF 2.15.1, in SMD water unless another continuum is named, on B3LYP-D4's structures, which a learned potential proposed, and with B3LYP-D4's vibrations. Any CCSD(T) is Psi4 1.11's DLPNO, with MP2's correction to the basis limit and ωB97M-V's solvation. The separate reactants are the cluster alone, and the etchant with its waters, each at 1 mol/L but for water, which is pure. Every method's barrier is along the path whose top is the lowest found by ωB97M-V, though it may start from a minimum beside that path, and every method's highest free energy is on that same path, which needn't be the lowest by the other methods. These calculations missed their check against measurements. ωB97M-V's barriers are 13 kJ/mol (17%) off on average for molecules in water, and order 49 of 53 clearly different pairs rightly, but its differences are about as far off as the measured ones are large. Against films' etch rates it's 27 kJ/mol (30%) off for Si, Ge and their compounds, and 44 (54%) too low for metals' oxides. It orders only 24 of 35 clear pairs of films rightly, and wrongly makes nitride faster than silica in dilute HF, and Ge slower than Si in H₂O₂."], "members": [{"member": "SiH₃–H", "note": "Associative.", "ωB97M-V": 108.2, "PBE0-D3(BJ)": 100.2, "r²SCAN-D4": 90.8, "LC-ωPBE-D3(BJ)": 112.1, "CCSD(T)": 115.3, "ωB97M-V in C-PCM": 101.9}, {"member": "SiH₂(CH₃)–H", "note": "Associative.", "ωB97M-V": 108.9, "PBE0-D3(BJ)": 101.5, "r²SCAN-D4": 90.6, "LC-ωPBE-D3(BJ)": 113.7, "CCSD(T)": 116.3, "ωB97M-V in C-PCM": 105.8}, {"member": "SiH(CH₃)₂–H", "note": "Associative. Its record lists a doubt.", "ωB97M-V": 100.9, "PBE0-D3(BJ)": 98.8, "r²SCAN-D4": 86.6, "LC-ωPBE-D3(BJ)": 111.8, "CCSD(T)": 111.5, "ωB97M-V in C-PCM": 97.2}, {"member": "Si(CH₃)₃–H", "note": "Associative.", "ωB97M-V": 104.5, "PBE0-D3(BJ)": 109.3, "r²SCAN-D4": 101.8, "LC-ωPBE-D3(BJ)": 115.6, "CCSD(T)": 114.7, "ωB97M-V in C-PCM": 104.3}], "agreement": {"margin": 4.0, "all methods": {"on_each_member's_sign": {"agree": 4, "disagree": 0}, "on_each_pair's_order": {"agree": 0, "disagree": 1, "too_close_to_tell": 5}}, "PBE0-D3(BJ) against ωB97M-V": {"on_each_member's_sign": {"agree": 4, "disagree": 0}, "on_each_pair's_order": {"agree": 0, "disagree": 1, "too_close_to_tell": 5}, "mean_difference": -3.18, "mean_absolute_difference_as_percent_of_the_mean_size": 5.3, "mean_absolute_difference_in_changes_between_members_as_percent_of_their_mean_size": 157.8}, "r²SCAN-D4 against ωB97M-V": {"on_each_member's_sign": {"agree": 4, "disagree": 0}, "on_each_pair's_order": {"agree": 1, "disagree": 1, "too_close_to_tell": 4}, "mean_difference": -13.2, "mean_absolute_difference_as_percent_of_the_mean_size": 12.5, "mean_absolute_difference_in_changes_between_members_as_percent_of_their_mean_size": 180.1}, "LC-ωPBE-D3(BJ) against ωB97M-V": {"on_each_member's_sign": {"agree": 4, "disagree": 0}, "on_each_pair's_order": {"agree": 0, "disagree": 0, "too_close_to_tell": 6}, "mean_difference": 7.67, "mean_absolute_difference_as_percent_of_the_mean_size": 7.3, "mean_absolute_difference_in_changes_between_members_as_percent_of_their_mean_size": 100.0}, "CCSD(T) against ωB97M-V": {"on_each_member's_sign": {"agree": 4, "disagree": 0}, "on_each_pair's_order": {"agree": 1, "disagree": 0, "too_close_to_tell": 5}, "mean_difference": 8.82, "mean_absolute_difference_as_percent_of_the_mean_size": 8.4, "mean_absolute_difference_in_changes_between_members_as_percent_of_their_mean_size": 48.0}, "ωB97M-V in C-PCM against ωB97M-V": {"on_each_member's_sign": {"agree": 4, "disagree": 0}, "on_each_pair's_order": {"agree": 2, "disagree": 0, "too_close_to_tell": 4}, "mean_difference": -3.33, "mean_absolute_difference_as_percent_of_the_mean_size": 3.1, "mean_absolute_difference_in_changes_between_members_as_percent_of_their_mean_size": 68.2}}}, {"quantity": "the path's highest free energy above the separate reactants at 25 °C, in kJ/mol", "methods_and_checks": ["Each cluster is a free molecule, whose name gives the bond that breaks after a dash, or as atoms 1 and 2 of its SMILES, and one step's rate isn't a film's etch rate. The functionals' values are def2-TZVPD single points by PySCF 2.15.1, in SMD water unless another continuum is named, on B3LYP-D4's structures, which a learned potential proposed, and with B3LYP-D4's vibrations. Any CCSD(T) is Psi4 1.11's DLPNO, with MP2's correction to the basis limit and ωB97M-V's solvation. The separate reactants are the cluster alone, and the etchant with its waters, each at 1 mol/L but for water, which is pure. Every method's barrier is along the path whose top is the lowest found by ωB97M-V, though it may start from a minimum beside that path, and every method's highest free energy is on that same path, which needn't be the lowest by the other methods. These calculations missed their check against measurements. ωB97M-V's barriers are 13 kJ/mol (17%) off on average for molecules in water, and order 49 of 53 clearly different pairs rightly, but its differences are about as far off as the measured ones are large. Against films' etch rates it's 27 kJ/mol (30%) off for Si, Ge and their compounds, and 44 (54%) too low for metals' oxides. It orders only 24 of 35 clear pairs of films rightly, and wrongly makes nitride faster than silica in dilute HF, and Ge slower than Si in H₂O₂."], "members": [{"member": "SiH₃–H", "ωB97M-V": 108.2, "PBE0-D3(BJ)": 100.2, "r²SCAN-D4": 90.8, "LC-ωPBE-D3(BJ)": 112.1, "CCSD(T)": 115.3, "ωB97M-V in C-PCM": 101.9}, {"member": "SiH₂(CH₃)–H", "ωB97M-V": 108.9, "PBE0-D3(BJ)": 101.5, "r²SCAN-D4": 90.6, "LC-ωPBE-D3(BJ)": 113.7, "CCSD(T)": 116.3, "ωB97M-V in C-PCM": 105.8}, {"member": "SiH(CH₃)₂–H", "ωB97M-V": 100.9, "PBE0-D3(BJ)": 98.8, "r²SCAN-D4": 86.6, "LC-ωPBE-D3(BJ)": 111.8, "CCSD(T)": 111.5, "ωB97M-V in C-PCM": 97.2}, {"member": "Si(CH₃)₃–H", "ωB97M-V": 104.5, "PBE0-D3(BJ)": 109.3, "r²SCAN-D4": 101.8, "LC-ωPBE-D3(BJ)": 115.6, "CCSD(T)": 114.7, "ωB97M-V in C-PCM": 104.3}], "agreement": {"margin": 4.0, "all methods": {"on_each_member's_sign": {"agree": 4, "disagree": 0}, "on_each_pair's_order": {"agree": 0, "disagree": 1, "too_close_to_tell": 5}}, "PBE0-D3(BJ) against ωB97M-V": {"on_each_member's_sign": {"agree": 4, "disagree": 0}, "on_each_pair's_order": {"agree": 0, "disagree": 1, "too_close_to_tell": 5}, "mean_difference": -3.18, "mean_absolute_difference_as_percent_of_the_mean_size": 5.3, "mean_absolute_difference_in_changes_between_members_as_percent_of_their_mean_size": 157.8}, "r²SCAN-D4 against ωB97M-V": {"on_each_member's_sign": {"agree": 4, "disagree": 0}, "on_each_pair's_order": {"agree": 1, "disagree": 1, "too_close_to_tell": 4}, "mean_difference": -13.2, "mean_absolute_difference_as_percent_of_the_mean_size": 12.5, "mean_absolute_difference_in_changes_between_members_as_percent_of_their_mean_size": 180.1}, "LC-ωPBE-D3(BJ) against ωB97M-V": {"on_each_member's_sign": {"agree": 4, "disagree": 0}, "on_each_pair's_order": {"agree": 0, "disagree": 0, "too_close_to_tell": 6}, "mean_difference": 7.67, "mean_absolute_difference_as_percent_of_the_mean_size": 7.3, "mean_absolute_difference_in_changes_between_members_as_percent_of_their_mean_size": 100.0}, "CCSD(T) against ωB97M-V": {"on_each_member's_sign": {"agree": 4, "disagree": 0}, "on_each_pair's_order": {"agree": 1, "disagree": 0, "too_close_to_tell": 5}, "mean_difference": 8.82, "mean_absolute_difference_as_percent_of_the_mean_size": 8.4, "mean_absolute_difference_in_changes_between_members_as_percent_of_their_mean_size": 48.0}, "ωB97M-V in C-PCM against ωB97M-V": {"on_each_member's_sign": {"agree": 4, "disagree": 0}, "on_each_pair's_order": {"agree": 2, "disagree": 0, "too_close_to_tell": 4}, "mean_difference": -3.33, "mean_absolute_difference_as_percent_of_the_mean_size": 3.1, "mean_absolute_difference_in_changes_between_members_as_percent_of_their_mean_size": 68.2}}}]}